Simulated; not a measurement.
{"material": "P6₃/mcm Ti₅Si₃(0001) on R-3m Bi₂Te₃(0001)", "family": "metals on semiconductors and insulators", "design": {"substrate": "Bi2Te3", "film": "Ti5Si3", "fit": 1}, "method": "One abrupt interface between two stoichiometric slabs in vacuum, at 0 K, with the film strained to the substrate. Indices are on the axes of each space group's standard setting. Each crystal was relaxed beforehand in r²SCAN+rVV10 in VASP. The learned potential PET-MAD ranked its faces and endings, and with D3 chose the arrangement, and but for magnetic metals and some other magnets set the film's thinning and inner displacements and each slab's far face, which DFT holds as they are. r²SCAN+rVV10 in our DFT code (PAW, 480 eV, dipole correction) relaxed up to 6 Å on each side of the interface, and the same atoms of each slab alone, for up to three pairs of endings. The values are those of the pair with the highest work of separation less the cost of its two cuts, which is the potential's less what the bare slabs gain in DFT. Band edges are those of the unstrained bulk crystals in HSE06, plus any spin–orbit shift, lined up by the atoms' potentials in each slab's middle, and followed to the interface along any field there. The spin–orbit shifts of Bi₂Te₃ are HSE06's own, on that build. They're how far the whole zone's edges move, against the mean potential, when the coupling is turned on.", "check_against_measurements": {"summary": "The barriers were compared with published measurements on 249 pairs, whatever face was measured and with a pair's two barriers related by its measured gap, and were 0.45 eV off for electrons and 0.53 for holes (root mean square), with the largest misses on wide gaps. Their differences between two substrates under one metal beat predicting none, though for electrons only narrowly without the gaps of over 5 eV, but those between two metals on one substrate didn't: they were 0.44 eV off against 0.38, though 70% of those measured at 0.2 eV or more had the right sign. The works were compared with those of 62 pairs, mostly from liquid drops on ceramics or glass and then raised by 28% (the median by which the solid metals' calculated surface energies exceed their liquids' measured surface tensions), and were 0.76 J/m² too high on average, most of all on nitrides, SiC and diamond, and their differences were worse than predicting none (1.04 against 0.54 J/m²). The dipole is unchecked. Where two metals' barriers were calculated to differ by 0.65 eV or more, the measured difference was typically a third of that, so a ranking of metals is the calculation's, and may not hold in real contacts. The 25 electron barriers that were calculated at 0.6 eV or less, with 1.5 eV or more for holes, were 0.5 eV too low on average. About a fifth of the library was added after this comparison: most of its magnets, ordered alloys and semimetals, every crystal of over 24 atoms, and those with Pr, Nd or a noble gas. Eleven electron barriers with those metals, seven of them Cr's, were then 0.77 eV off, or 0.43 without Cr on BN, which was 2.2 eV too low. Three more were stopped unfinished.", "properties": {"electron barrier": {"bar": "missed, with an error in a change of substrate of 0.63 eV, against a bar of 0.40 and 1.31 for predicting no change", "least_change_taken_as_resolved": "0.65 eV"}, "hole barrier": {"bar": "missed, with an error in a change of substrate of 0.80 eV, against a bar of 0.40 and 1.71 for predicting no change", "least_change_taken_as_resolved": "0.8 eV"}}, "failed": {"a barrier's change between two metals on one substrate": "an error of 0.44 eV, against a bar of 0.40 and 0.38 for predicting no change", "work of separation": "an error in a change of 1.04 J/m², against a bar of 0.45 and 0.54 for predicting no change"}}, "known_limit": "Against measurements of liquid metals on crystals with a gap, this method's works of separation did worse than predicting no change. They are those of ideal, clean faces, and can be many times the measured ones, above all on diamond, SiC and nitrides. Our DFT code often warns that a k-mesh, which is shifted off Γ, lacks the crystal's symmetry. For 107 bulk crystals with that warning, the HSE06 gaps were within 0.1 eV of VASP's. Its effect on the slabs is untested.", "warnings": ["Nothing tests how far the two crystals would react in time, or whether this interface could be grown. Other faces, endings or oxygen contents can give very different values."], "caution": "Some of these results are doubtful; see the notes after them.", "substrate": {"formula": "Bi2Te3", "space_group": "R-3m", "lattice_lengths_A": [4.393, 4.393, 31.582], "face": "(0001)", "cells_in_the_ending": 1, "outer_planes_before_relaxing": "Te, Bi at 1.7 Å", "on_the_relaxed_bare_face": "each element's outermost atom lies at a depth of 0.0 Å for Te and 1.7 Å for Bi", "hse06_gap_eV": 0.08, "r2scan_rvv10_gap_without_spin_orbit_coupling_eV": 0.72, "spin_orbit_coupling_included": true, "bare_ionisation_energy_eV": 5.3, "bare_electron_affinity_eV": 5.21}, "film": {"formula": "Ti5Si3", "space_group": "P6_3/mcm", "lattice_lengths_A": [7.44, 7.44, 5.104], "face": "(0001)", "cells_in_the_ending": 1, "outer_planes_before_relaxing": "Ti₂, Ti₃Si₃ at 1.3 Å, Ti₂ at 2.6 Å", "on_the_relaxed_bare_face": "each element's outermost atom lies at a depth of 0.0 Å for Ti and 1.1 Å for Si", "note": "The lattice lengths are the unstrained crystal's, and the bare levels the strained film's.", "bare_work_function_eV": 3.0}, "fit": "1 cell of Ti₅Si₃(0001) on 3 of Bi₂Te₃(0001), with [11-20] along [10-10], in 50.1 Å² and 85 atoms; the film is strained by +2.3% and +2.3% in the plane and −0.8% along its normal", "values": {"electron_barrier_eV": null, "hole_barrier_eV": null, "work_of_separation_J_per_m2": 2.12, "shortest_distance_across_A": 2.61, "interface_dipole_eV": null}, "standard_errors": {"electron_barrier_eV": null, "hole_barrier_eV": null, "interface_dipole_eV": null}, "definitions": {"electron_barrier_eV": "The substrate's conduction edge less the Fermi level.", "hole_barrier_eV": "The Fermi level less the substrate's valence edge.", "work_of_separation_J_per_m2": "The energy to part the interface into two relaxed slabs, with the film still strained.", "shortest_distance_across_A": "The shortest distance between an atom of the substrate and one of the film.", "interface_dipole_eV": "How far joining raises the film's levels against the substrate's, from where a common vacuum level puts them.", "standard_errors": "Rough allowances for tied endings, a field in a slab, charge in r²SCAN's bands or a semimetal's gap on the k-mesh. They aren't statistical, and leave out the method's own error."}, "search": ["the learned potential PET-MAD, with D3's dispersion, relaxed 48 placings of 3 pairs of endings, and has a work of separation of 2.21 J/m² for this one", "Bi₂Te₃ ends, before relaxing and in one cell of its face, in Te, Bi at 1.7 Å", "Ti₅Si₃ ends, before relaxing and in one cell of its face, in Ti₂, Ti₃Si₃ at 1.3 Å, Ti₂ at 2.6 Å"], "other_endings": null, "bonding": "shortest distance across 2.61 Å (Ti–Te, the film's atom first); contacts within 1.17 times their covalent radii and 0.7 Å of both atoms' shortest: Ti–Te 17.9 per nm² at 2.61–3.07 Å, Ti–Bi 4.0 per nm² at 3.05 Å", "structure": {"cell_A": [[0.0, 7.609, 0.0], [-6.59, -3.805, 0.0], [0.0, 0.0, 56.0]], "symbols": "Te Bi Te Bi Te Te Bi Te Bi Te Te Bi Te Bi Te Te Bi Te Bi Te Te Bi Te Bi Te Te Bi Te Bi Te Te Bi Te Bi Te Te Bi Te Bi Te Te Bi Te Bi Te Ti Ti Ti Si Si Si Ti Ti Ti Ti Ti Si Si Si Ti Ti Ti Ti Ti Si Si Si Ti Ti Ti Ti Ti Si Si Si Ti Ti Ti Ti Ti Si Si Si Ti Ti", "substrate_atoms": 45, "positions_from_the_learned_potential_A": [[-4.39, 0.0, 7.17], [-2.19, 1.27, 8.88], [-4.39, 2.54, 10.94], [-4.39, 0.0, 12.98], [-2.2, 1.27, 14.7], [-4.39, 2.54, 17.71], [-2.2, 3.8, 19.43], [-2.2, 1.27, 21.47], [-4.39, 2.54, 23.51], [-2.2, 3.8, 25.22], [-2.2, 1.27, 28.24], [-4.39, 2.54, 29.96], [-4.35, 0.03, 32.01], [-1.37, 1.75, 34.9], [-4.29, 3.05, 36.16], [-6.58, -3.8, 7.17], [-4.39, -2.53, 8.88], [-6.59, -1.26, 10.94], [-6.59, -3.8, 12.98], [-4.39, -2.54, 14.7], [-6.59, -1.27, 17.71], [-4.39, -0.0, 19.43], [-4.39, -2.54, 21.47], [-6.59, -1.27, 23.51], [-4.39, -0.0, 25.22], [-4.39, -2.54, 28.24], [-0.0, 2.54, 29.96], [-6.55, 3.74, 31.96], [-4.99, -2.34, 33.94], [-4.94, -0.32, 36.79], [-2.19, 3.81, 7.17], [-6.58, 1.27, 8.88], [-2.19, -1.26, 10.94], [-2.2, 3.8, 12.98], [-0.0, 5.07, 14.7], [-2.2, -1.27, 17.71], [-0.0, -0.0, 19.43], [-0.0, 5.07, 21.47], [-2.2, -1.27, 23.51], [-0.0, -0.0, 25.22], [-6.59, 1.27, 28.24], [-2.2, -1.27, 29.96], [-2.23, 3.87, 31.95], [-0.12, 4.46, 33.92], [-1.69, 6.15, 36.16], [-2.8, -0.96, 48.72], [-4.4, 1.82, 48.73], [-6.01, -0.95, 48.73], [-0.36, 5.25, 48.83], [-4.4, 4.64, 48.82], [-1.85, 1.44, 48.83], [-2.21, 3.78, 47.81], [-0.01, 7.58, 47.81], [-6.04, 0.91, 46.34], [-4.4, -1.91, 46.34], [-2.77, 0.91, 46.34], [-1.8, 6.08, 46.38], [-4.4, 2.97, 46.38], [-0.41, 2.27, 46.38], [-0.01, 7.58, 45.13], [-2.21, 3.78, 45.12], [-2.75, -0.99, 43.85], [-4.4, 1.88, 43.85], [-6.06, -0.98, 43.85], [-0.39, 5.26, 43.85], [-4.4, 4.6, 43.85], [-1.82, 1.46, 43.85], [-2.22, 3.8, 42.59], [-6.59, 3.75, 42.59], [-6.02, 0.92, 41.37], [-4.38, -1.9, 41.36], [-2.76, 0.92, 41.29], [-1.79, 6.09, 41.27], [-4.39, 2.98, 41.27], [-0.41, 2.28, 41.41], [-6.58, 3.81, 39.98], [-2.17, 3.78, 39.98], [-2.72, -0.95, 38.77], [-4.37, 1.9, 38.77], [-6.05, -0.98, 39.09], [-0.38, 5.31, 38.93], [-4.36, 4.59, 38.92], [-1.79, 1.48, 38.82], [-1.76, 3.55, 37.27], [-6.57, -3.3, 37.26]], "relaxed_positions_A": [[-4.39, 0.0, 7.17], [-2.19, 1.27, 8.88], [-4.39, 2.54, 10.94], [-4.39, 0.0, 12.98], [-2.2, 1.27, 14.7], [-4.39, 2.54, 17.71], [-2.2, 3.8, 19.43], [-2.2, 1.27, 21.47], [-4.39, 2.54, 23.51], [-2.2, 3.8, 25.22], [-2.2, 1.27, 28.24], [-4.39, 2.54, 29.96], [-4.35, 0.02, 32.08], [-1.25, 1.81, 34.88], [-4.18, 2.98, 36.18], [-6.58, -3.8, 7.17], [-4.39, -2.53, 8.88], [-6.59, -1.26, 10.94], [-6.59, -3.8, 12.98], [-4.39, -2.54, 14.7], [-6.59, -1.27, 17.71], [-4.39, 0.0, 19.43], [-4.39, -2.54, 21.47], [-6.59, -1.27, 23.51], [-4.39, 0.0, 25.22], [-4.39, -2.54, 28.24], [0.0, 2.54, 29.96], [-6.55, 3.71, 31.96], [-4.87, -2.42, 33.91], [-5.22, -0.47, 36.63], [-2.19, 3.81, 7.17], [-6.58, 1.27, 8.88], [-2.19, -1.26, 10.94], [-2.2, 3.8, 12.98], [0.0, 5.07, 14.7], [-2.2, -1.27, 17.71], [0.0, 0.0, 19.43], [0.0, 5.07, 21.47], [-2.2, -1.27, 23.51], [0.0, 0.0, 25.22], [-6.59, 1.27, 28.24], [-2.2, -1.27, 29.96], [-2.26, 3.88, 31.96], [-0.14, 4.6, 33.91], [-1.71, 6.3, 36.17], [-2.61, -0.83, 48.77], [-4.22, 1.95, 48.78], [-5.82, -0.82, 48.78], [-0.18, 5.38, 48.88], [-4.22, 4.77, 48.87], [-1.67, 1.57, 48.88], [-2.02, 3.91, 47.86], [0.18, 7.71, 47.86], [-5.85, 1.04, 46.39], [-4.21, -1.78, 46.39], [-2.59, 1.04, 46.39], [-1.61, 6.21, 46.43], [-4.22, 3.1, 46.43], [-0.23, 2.4, 46.43], [0.18, 7.71, 45.18], [-2.02, 3.91, 45.17], [-2.56, -0.86, 43.9], [-4.21, 2.01, 43.9], [-5.87, -0.85, 43.9], [-0.2, 5.39, 43.9], [-4.22, 4.73, 43.9], [-1.64, 1.59, 43.9], [-2.03, 3.93, 42.63], [-6.4, 3.89, 42.63], [-5.81, 1.07, 41.42], [-4.18, -1.77, 41.42], [-2.57, 1.05, 41.32], [-1.58, 6.21, 41.31], [-4.2, 3.13, 41.31], [-0.23, 2.4, 41.46], [-6.41, 3.95, 40.01], [-1.98, 3.89, 40.01], [-2.52, -0.87, 38.85], [-4.21, 2.05, 38.85], [-5.85, -0.84, 39.13], [-0.19, 5.43, 39.0], [-4.18, 4.73, 38.99], [-1.63, 1.59, 38.8], [-1.6, 3.67, 37.27], [-6.41, -3.23, 37.27]], "largest_force_eV_per_A": 0.038}, "notes_on_the_results": {"warnings": ["Spin–orbit coupling may close or invert Bi₂Te₃'s gap, so its edges may be out by a few tenths of an eV.", "The joined cell has rearranged, moving an atom of Te in Bi₂Te₃ by 1.8 Å, and another search could end elsewhere.", "The comparison with measurements had no search of the whole zone, and took every spin–orbit shift from r²SCAN, so it doesn't test how the edges of Bi₂Te₃ are found here."], "why_null": "Values of electron_barrier_eV, hole_barrier_eV, interface_dipole_eV and other_endings that aren't known to be sound are left out."}, "run_times": ["structure search with the learned potential PET-MAD and D3 (85 atoms): 321 s on 16 vCPUs (AMD EPYC).", "r²SCAN+rVV10 potentials and edges of a bulk crystal in our DFT code (5 atoms): 7 s on 16 vCPUs (AMD EPYC).", "HSE06 band edges of a bulk crystal in our DFT code (5 atoms): 10 s on 16 vCPUs (AMD EPYC).", "r²SCAN+rVV10 relaxation of a slab in our DFT code, 7 runs (40 to 85 atoms): 37 to 832 s each on 16 vCPUs (AMD EPYC, Intel Xeon).", "r²SCAN+rVV10 single point of a slab in our DFT code, 7 runs (40 to 85 atoms): 51 to 422 s each on 16 vCPUs (AMD EPYC, Intel Xeon).", "HSE06 band edges of Bi₂Te₃, at listed points and over the zone, in our DFT code (5 atoms): 14 s on 16 vCPUs (AMD EPYC).", "HSE06 band edges of Bi₂Te₃ over the zone, without and with spin–orbit coupling, each started from r²SCAN, in our DFT code (5 atoms): 174 s on 16 vCPUs (Intel Xeon)."]}